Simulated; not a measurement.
{"material": "Cmcm YGe₃(021) on R-3 CaSnF₆(01-12)", "family": "metals on semiconductors and insulators", "design": {"substrate": "CaSnF6", "film": "YGe3", "fit": 1}, "method": "One abrupt interface between two stoichiometric slabs in vacuum, at 0 K, with the film strained to the substrate. Indices are on the axes of each space group's standard setting. Each crystal was relaxed beforehand in r²SCAN+rVV10 in VASP. The learned potential PET-MAD ranked its faces and endings, and with D3 chose the arrangement, and but for magnetic metals and some other magnets set the film's thinning and inner displacements and each slab's far face, which DFT holds as they are. r²SCAN+rVV10 in our DFT code (PAW, 480 eV, dipole correction) relaxed up to 6 Å on each side of the interface, and the same atoms of each slab alone, for up to three pairs of endings. The values are those of the pair with the highest work of separation less the cost of its two cuts, which is the potential's less what the bare slabs gain in DFT. Band edges are those of the unstrained bulk crystals in HSE06, plus any spin–orbit shift from r²SCAN in VASP, lined up by the atoms' potentials in each slab's middle, and followed to the interface along any field there.", "check_against_measurements": {"summary": "The barriers were compared with published measurements on 249 pairs, whatever face was measured and with a pair's two barriers related by its measured gap, and were 0.45 eV off for electrons and 0.53 for holes (root mean square), with the largest misses on wide gaps. Their differences between two substrates under one metal beat predicting none, though for electrons only narrowly without the gaps of over 5 eV, but those between two metals on one substrate didn't: they were 0.44 eV off against 0.38, though 70% of those measured at 0.2 eV or more had the right sign. The works were compared with those of 62 pairs, mostly from liquid drops on ceramics or glass and then raised by 28% (the median by which the solid metals' calculated surface energies exceed their liquids' measured surface tensions), and were 0.76 J/m² too high on average, most of all on nitrides, SiC and diamond, and their differences were worse than predicting none (1.04 against 0.54 J/m²). The dipole is unchecked. Where two metals' barriers were calculated to differ by 0.65 eV or more, the measured difference was typically a third of that, so a ranking of metals is the calculation's, and may not hold in real contacts. The 25 electron barriers that were calculated at 0.6 eV or less, with 1.5 eV or more for holes, were 0.5 eV too low on average. About a fifth of the library was added after this comparison: most of its magnets, ordered alloys and semimetals, every crystal of over 24 atoms, and those with Pr, Nd or a noble gas. Eleven electron barriers with those metals, seven of them Cr's, were then 0.77 eV off, or 0.43 without Cr on BN, which was 2.2 eV too low. Three more were stopped unfinished.", "properties": {"electron barrier": {"bar": "missed, with an error in a change of substrate of 0.63 eV, against a bar of 0.40 and 1.31 for predicting no change", "least_change_taken_as_resolved": "0.65 eV"}, "hole barrier": {"bar": "missed, with an error in a change of substrate of 0.80 eV, against a bar of 0.40 and 1.71 for predicting no change", "least_change_taken_as_resolved": "0.8 eV"}}, "failed": {"a barrier's change between two metals on one substrate": "an error of 0.44 eV, against a bar of 0.40 and 0.38 for predicting no change", "work of separation": "an error in a change of 1.04 J/m², against a bar of 0.45 and 0.54 for predicting no change"}}, "known_limit": "Against measurements of liquid metals on crystals with a gap, this method's works of separation did worse than predicting no change. They are those of ideal, clean faces, and can be many times the measured ones, above all on diamond, SiC and nitrides. Our DFT code often warns that a k-mesh, which is shifted off Γ, lacks the crystal's symmetry. For 107 bulk crystals with that warning, the HSE06 gaps were within 0.1 eV of VASP's. Its effect on the slabs is untested.", "warnings": ["Nothing tests how far the two crystals would react in time, or whether this interface could be grown. Other faces, endings or oxygen contents can give very different values."], "caution": "Some of these results are doubtful; see the notes after them.", "substrate": {"formula": "CaSnF6", "space_group": "R-3", "lattice_lengths_A": [5.176, 5.176, 15.222], "face": "(01-12)", "cells_in_the_ending": 1, "outer_planes_before_relaxing": "F, F₂ at 1.2 Å, CaSn at 1.8 Å, F₂ at 2.4 Å (the cut goes through a plane of F₂, and leaves it partly filled, with F)", "on_the_relaxed_bare_face": "each element's outermost atom lies at a depth of 0.0 Å for F, 1.7 Å for Sn and 1.8 Å for Ca", "hse06_gap_eV": 7.97, "r2scan_rvv10_gap_without_spin_orbit_coupling_eV": 6.47, "spin_orbit_coupling_included": true, "bare_ionisation_energy_eV": 11.69, "bare_electron_affinity_eV": 3.72}, "film": {"formula": "YGe3", "space_group": "Cmcm", "lattice_lengths_A": [3.998, 21.045, 3.886], "face": "(021)", "cells_in_the_ending": 1, "outer_planes_before_relaxing": "Ge₂, YGe at 0.9 Å, YGe at 1.7 Å, Ge₂ at 2.6 Å", "on_the_relaxed_bare_face": "each element's outermost atom lies at a depth of 0.0 Å for Ge and 0.9 Å for Y", "note": "The lattice lengths are the unstrained crystal's, and the bare levels the strained film's.", "bare_work_function_eV": 4.44}, "fit": "2 cells of YGe₃(021) on 3 of CaSnF₆(01-12), with [100] along [20-2-1], in 91.4 Å² and 184 atoms; the film is strained by +4.6% and −2.6% in the plane and −0.2% along its normal", "values": {"electron_barrier_eV": 1.07, "hole_barrier_eV": 6.9, "work_of_separation_J_per_m2": 0.49, "shortest_distance_across_A": 2.28, "interface_dipole_eV": -0.34}, "standard_errors": {}, "definitions": {"electron_barrier_eV": "The substrate's conduction edge less the Fermi level.", "hole_barrier_eV": "The Fermi level less the substrate's valence edge.", "work_of_separation_J_per_m2": "The energy to part the interface into two relaxed slabs, with the film still strained.", "shortest_distance_across_A": "The shortest distance between an atom of the substrate and one of the film.", "interface_dipole_eV": "How far joining raises the film's levels against the substrate's, from where a common vacuum level puts them."}, "search": ["the learned potential PET-MAD, with D3's dispersion, relaxed 32 placings, and has a work of separation of 0.67 J/m² for this one", "CaSnF₆ ends, before relaxing and in one cell of its face, in F, F₂ at 1.2 Å, CaSn at 1.8 Å, F₂ at 2.4 Å (the cut goes through a plane of F₂, and leaves it partly filled, with F)", "YGe₃ ends, before relaxing and in one cell of its face, in Ge₂, YGe at 0.9 Å, YGe at 1.7 Å, Ge₂ at 2.6 Å"], "other_endings": [], "bonding": "shortest distance across 2.28 Å (Y–F, the film's atom first); contacts within 1.17 times their covalent radii and 0.7 Å of both atoms' shortest: Y–F 2.2 per nm² at 2.28–2.37 Å, Ge–Ca 1.1 per nm² at 3.20 Å", "structure": {"cell_A": [[5.176, 5.889, 0.0], [-10.353, 5.889, 0.0], [0.0, 0.0, 48.0]], "symbols": "F F F Ca Sn F F F F F F Ca Sn F F F F F F Ca Sn F F F F F F Ca Sn F F F F F F Ca Sn F F F F F F Ca Sn F F F F F F Ca Sn F F F F F F Ca Sn F F F F F F Ca Sn F F F F F F Ca Sn F F F F F F Ca Sn F F F F F F Ca Sn F F F F F F Ca Sn F F F F F F Ca Sn F F F F F F Ca Sn F F F Ge Ge Ge Y Y Ge Ge Ge Ge Ge Ge Y Y Ge Ge Ge Ge Ge Ge Y Y Ge Ge Ge Ge Ge Ge Y Y Ge Ge Ge Ge Ge Ge Y Y Ge Ge Ge Ge Ge Ge Y Y Ge Ge Ge Ge Ge Ge Y Y Ge Ge Ge Ge Ge Ge Y Y Ge Ge Ge", "substrate_atoms": 120, "positions_from_the_learned_potential_A": [[-1.66, 5.85, 7.13], [-3.41, 9.75, 8.25], [-4.14, 6.58, 8.31], [-5.11, 8.47, 8.93], [-7.7, 5.56, 8.82], [-6.17, 4.45, 9.44], [-1.74, 7.27, 9.47], [-8.47, 5.27, 10.63], [-4.36, 8.19, 10.98], [-0.8, 6.19, 12.17], [-1.59, 8.91, 12.18], [-7.76, 4.95, 12.76], [-5.18, 7.9, 12.76], [-3.58, 6.89, 13.35], [-4.38, 9.6, 13.36], [-0.79, 7.59, 14.55], [-6.97, 4.59, 14.84], [-3.39, 8.46, 16.03], [-4.18, 11.18, 16.03], [-5.18, 7.23, 16.62], [-2.59, 10.17, 16.62], [-0.99, 9.16, 17.21], [-1.79, 5.99, 17.22], [-3.38, 9.87, 18.41], [-4.38, 6.86, 18.7], [-5.98, 4.85, 19.89], [-1.6, 7.57, 19.9], [-2.59, 9.5, 20.49], [-5.18, 6.56, 20.49], [-8.82, 5.52, 21.19], [-4.35, 8.23, 21.16], [-0.82, 6.22, 22.28], [-1.69, 9.02, 22.53], [-3.27, 7.05, 23.84], [-4.11, 9.8, 23.63], [-5.08, 5.84, 24.22], [-2.51, 8.82, 24.29], [-0.97, 7.77, 25.0], [-6.89, 4.69, 24.77], [-3.34, 8.87, 26.05], [-6.84, 5.85, 7.13], [1.76, 3.86, 8.25], [-9.32, 6.58, 8.31], [0.06, 2.58, 8.93], [2.65, 5.56, 8.82], [-6.17, 10.34, 9.44], [-6.91, 7.27, 9.47], [1.89, 5.27, 10.63], [0.81, 2.3, 10.98], [-5.98, 6.19, 12.17], [-6.76, 8.91, 12.18], [2.59, 4.95, 12.76], [0.0, 2.01, 12.76], [-8.76, 6.89, 13.35], [0.8, 3.71, 13.36], [-5.97, 7.59, 14.55], [3.38, 4.59, 14.84], [1.79, 2.58, 16.03], [0.99, 5.29, 16.03], [0.0, 1.34, 16.62], [2.59, 4.28, 16.62], [-6.17, 9.16, 17.21], [-6.96, 5.99, 17.22], [1.79, 3.98, 18.41], [0.79, 0.97, 18.7], [-5.98, 10.74, 19.89], [-6.77, 7.57, 19.9], [2.59, 3.61, 20.49], [0.0, 0.67, 20.49], [1.54, 5.5, 21.16], [0.82, 2.33, 21.18], [-6.01, 6.3, 22.28], [-7.11, 9.26, 22.75], [-8.55, 7.11, 23.97], [1.06, 3.9, 24.39], [-5.15, 11.67, 24.18], [-7.63, 8.75, 24.57], [-5.98, 7.75, 24.89], [3.67, 4.48, 25.23], [-8.16, 8.17, 26.41], [3.51, 5.85, 7.13], [-3.41, 3.86, 8.25], [1.03, 6.58, 8.31], [0.06, 8.47, 8.93], [-2.53, 5.56, 8.82], [-0.99, 4.45, 9.44], [-1.74, 1.38, 9.47], [-3.29, 5.27, 10.63], [0.81, 8.19, 10.98], [4.38, 6.19, 12.17], [-1.59, 3.02, 12.18], [-2.59, 4.95, 12.76], [0.0, 7.9, 12.76], [1.6, 6.89, 13.35], [-4.38, 3.71, 13.36], [-0.79, 1.7, 14.55], [-1.79, 4.59, 14.84], [-3.39, 2.58, 16.03], [-4.18, 5.29, 16.03], [0.0, 7.23, 16.62], [-2.59, 4.28, 16.62], [-0.99, 3.27, 17.21], [3.39, 5.99, 17.22], [-3.38, 3.98, 18.41], [0.79, 6.86, 18.7], [-0.8, 4.85, 19.89], [-1.6, 1.68, 19.9], [-2.59, 3.61, 20.49], [0.0, 6.56, 20.49], [-3.64, 5.52, 21.18], [0.85, 8.21, 21.17], [4.31, 6.26, 22.27], [-1.76, 3.27, 22.63], [1.71, 7.01, 23.83], [-4.18, 3.88, 23.68], [-0.12, 5.8, 24.31], [-2.65, 2.84, 24.32], [-1.06, 1.78, 24.83], [-1.86, 4.51, 25.1], [-3.73, 2.72, 26.01], [-2.86, 3.57, 40.72], [-8.03, 5.35, 40.87], [-0.99, 2.18, 39.95], [-5.13, 5.47, 39.89], [-8.24, 8.05, 39.49], [0.35, 8.53, 39.17], [-7.81, 5.16, 38.43], [2.32, 7.13, 38.47], [-4.02, 4.62, 37.25], [-9.53, 6.55, 37.2], [-2.24, 3.13, 36.33], [-6.28, 6.44, 36.25], [0.8, 3.22, 35.72], [-5.89, 3.58, 35.52], [-8.9, 6.08, 34.81], [1.12, 7.99, 34.68], [-5.1, 5.51, 33.67], [-0.27, 1.54, 33.54], [-3.28, 4.02, 32.83], [-7.37, 7.33, 32.63], [2.29, 7.06, 32.09], [-6.93, 4.46, 31.99], [0.38, 1.07, 31.15], [-5.11, 3.01, 31.02], [-6.34, 6.32, 29.86], [-1.36, 2.46, 29.97], [-4.29, 4.9, 29.32], [1.68, 2.54, 28.64], [1.16, 8.07, 28.21], [-8.31, 5.44, 28.45], [-1.07, 2.22, 27.59], [-6.34, 4.22, 27.74], [-0.27, 6.52, 40.72], [-5.44, 8.29, 40.87], [1.6, 5.12, 39.95], [-2.55, 8.42, 39.89], [-5.65, 11.0, 39.49], [-2.24, 5.58, 39.17], [-5.22, 8.11, 38.43], [-0.27, 4.18, 38.47], [-1.43, 7.56, 37.25], [-6.94, 9.5, 37.2], [0.35, 6.08, 36.33], [-3.69, 9.38, 36.25], [3.39, 6.16, 35.72], [-3.3, 6.53, 35.52], [-6.31, 9.02, 34.81], [-1.46, 5.05, 34.68], [-2.52, 8.46, 33.67], [2.32, 4.48, 33.54], [-0.69, 6.97, 32.83], [-4.78, 10.28, 32.63], [-0.3, 4.12, 32.08], [-4.31, 7.43, 32.03], [2.92, 3.99, 31.12], [-2.53, 5.97, 31.06], [-3.67, 9.3, 29.93], [1.18, 5.45, 29.93], [-1.77, 7.88, 29.07], [4.2, 5.45, 28.9], [-1.45, 5.04, 28.4], [-5.55, 8.34, 28.49], [1.43, 5.26, 27.5], [-3.81, 6.84, 27.56]], "relaxed_positions_A": [[-1.66, 5.85, 7.13], [-3.41, 9.75, 8.25], [-4.14, 6.58, 8.31], [-5.11, 8.47, 8.93], [-7.7, 5.56, 8.82], [-6.17, 4.45, 9.44], [-1.74, 7.27, 9.47], [-8.47, 5.27, 10.63], [-4.36, 8.19, 10.98], [-0.8, 6.19, 12.17], [-1.59, 8.91, 12.18], [-7.76, 4.95, 12.76], [-5.18, 7.9, 12.76], [-3.58, 6.89, 13.35], [-4.38, 9.6, 13.36], [-0.79, 7.59, 14.55], [-6.97, 4.59, 14.84], [-3.39, 8.46, 16.03], [-4.18, 11.18, 16.03], [-5.18, 7.23, 16.62], [-2.59, 10.17, 16.62], [-0.99, 9.16, 17.21], [-1.79, 5.99, 17.22], [-3.38, 9.87, 18.41], [-4.38, 6.86, 18.7], [-5.98, 4.85, 19.89], [-1.6, 7.57, 19.9], [-2.59, 9.5, 20.49], [-5.18, 6.56, 20.49], [-8.73, 5.58, 21.01], [-4.38, 8.26, 21.06], [-0.73, 6.21, 22.29], [-1.7, 8.97, 22.49], [-3.39, 7.12, 23.7], [-4.09, 9.92, 23.31], [-5.11, 5.86, 24.31], [-2.65, 8.87, 24.21], [-1.16, 7.82, 25.0], [-6.97, 4.73, 24.64], [-3.68, 9.12, 25.82], [-6.84, 5.85, 7.13], [1.76, 3.86, 8.25], [-9.32, 6.58, 8.31], [0.06, 2.58, 8.93], [2.65, 5.56, 8.82], [-6.17, 10.34, 9.44], [-6.91, 7.27, 9.47], [1.89, 5.27, 10.63], [0.81, 2.3, 10.98], [-5.98, 6.19, 12.17], [-6.76, 8.91, 12.18], [2.59, 4.95, 12.76], [0.0, 2.01, 12.76], [-8.76, 6.89, 13.35], [0.8, 3.71, 13.36], [-5.97, 7.59, 14.55], [3.38, 4.59, 14.84], [1.79, 2.58, 16.03], [0.99, 5.29, 16.03], [0.0, 1.34, 16.62], [2.59, 4.28, 16.62], [-6.17, 9.16, 17.21], [-6.96, 5.99, 17.22], [1.79, 3.98, 18.41], [0.79, 0.97, 18.7], [-5.98, 10.74, 19.89], [-6.77, 7.57, 19.9], [2.59, 3.61, 20.49], [0.0, 0.67, 20.49], [1.59, 5.55, 21.05], [0.79, 2.38, 21.08], [-5.95, 6.26, 22.27], [-7.17, 9.26, 22.65], [-8.58, 7.17, 23.83], [1.02, 3.99, 24.23], [-5.06, 11.67, 24.29], [-7.7, 8.81, 24.5], [-6.03, 7.83, 24.73], [3.61, 4.55, 25.09], [-8.24, 8.18, 26.3], [3.51, 5.85, 7.13], [-3.41, 3.86, 8.25], [1.03, 6.58, 8.31], [0.06, 8.47, 8.93], [-2.53, 5.56, 8.82], [-0.99, 4.45, 9.44], [-1.74, 1.38, 9.47], [-3.29, 5.27, 10.63], [0.81, 8.19, 10.98], [4.38, 6.19, 12.17], [-1.59, 3.02, 12.18], [-2.59, 4.95, 12.76], [0.0, 7.9, 12.76], [1.6, 6.89, 13.35], [-4.38, 3.71, 13.36], [-0.79, 1.7, 14.55], [-1.79, 4.59, 14.84], [-3.39, 2.58, 16.03], [-4.18, 5.29, 16.03], [0.0, 7.23, 16.62], [-2.59, 4.28, 16.62], [-0.99, 3.27, 17.21], [3.39, 5.99, 17.22], [-3.38, 3.98, 18.41], [0.79, 6.86, 18.7], [-0.8, 4.85, 19.89], [-1.6, 1.68, 19.9], [-2.59, 3.61, 20.49], [0.0, 6.56, 20.49], [-3.58, 5.55, 21.06], [0.82, 8.24, 21.08], [4.43, 6.22, 22.28], [-1.81, 3.29, 22.59], [1.7, 7.11, 23.77], [-4.12, 3.98, 23.68], [-0.08, 5.93, 24.42], [-2.61, 2.9, 24.36], [-1.01, 1.8, 24.69], [-1.81, 4.58, 25.09], [-3.82, 2.72, 25.95], [-2.89, 3.62, 40.68], [-8.06, 5.39, 40.84], [-1.01, 2.22, 39.92], [-5.16, 5.52, 39.86], [-8.27, 8.1, 39.46], [0.32, 8.57, 39.14], [-7.84, 5.21, 38.39], [2.29, 7.17, 38.43], [-4.04, 4.66, 37.22], [-9.56, 6.6, 37.16], [-2.27, 3.17, 36.3], [-6.3, 6.48, 36.22], [0.77, 3.26, 35.68], [-5.91, 3.63, 35.48], [-8.92, 6.12, 34.77], [1.1, 8.03, 34.64], [-5.13, 5.55, 33.63], [-0.3, 1.58, 33.5], [-3.3, 4.07, 32.79], [-7.4, 7.38, 32.59], [2.24, 7.11, 32.04], [-6.99, 4.52, 31.95], [0.35, 1.12, 31.1], [-5.27, 2.99, 30.97], [-6.31, 6.39, 29.8], [-1.42, 2.51, 29.9], [-4.24, 4.91, 29.44], [1.7, 2.55, 28.62], [1.14, 8.1, 28.17], [-8.24, 5.46, 28.36], [-1.07, 2.22, 27.53], [-6.11, 4.56, 27.57], [-0.3, 6.56, 40.68], [-5.47, 8.34, 40.84], [1.58, 5.17, 39.92], [-2.57, 8.46, 39.86], [-5.68, 11.04, 39.46], [-2.26, 5.63, 39.14], [-5.25, 8.15, 38.39], [-0.3, 4.23, 38.43], [-1.46, 7.6, 37.22], [-6.97, 9.54, 37.16], [0.32, 6.12, 36.3], [-3.72, 9.42, 36.22], [3.36, 6.21, 35.68], [-3.33, 6.57, 35.48], [-6.33, 9.06, 34.77], [-1.49, 5.09, 34.64], [-2.54, 8.5, 33.63], [2.29, 4.53, 33.5], [-0.72, 7.01, 32.79], [-4.81, 10.32, 32.59], [-0.35, 4.17, 32.03], [-4.33, 7.48, 32.01], [2.88, 4.04, 31.08], [-2.55, 6.09, 30.99], [-3.69, 9.35, 29.81], [1.14, 5.51, 29.86], [-1.74, 7.91, 29.17], [4.25, 5.45, 28.87], [-1.46, 5.07, 28.29], [-5.51, 8.35, 28.33], [1.48, 5.28, 27.45], [-4.2, 6.49, 27.31]], "largest_force_eV_per_A": 0.053}, "notes_on_the_results": {"warnings": ["CaSnF₆'s bare levels, and so the dipole, are those of its partly filled plane, and may be far from a real surface's. So may the line-up, where the crystals hardly bond."]}, "run_times": ["structure search with the learned potential PET-MAD and D3 (184 atoms): 488 s on 16 vCPUs (AMD EPYC).", "r²SCAN+rVV10 potentials and edges of a bulk crystal in our DFT code (8 atoms): 6 s on 16 vCPUs (AMD EPYC).", "HSE06 band edges of a bulk crystal in our DFT code (8 atoms): 7 s on 16 vCPUs (AMD EPYC).", "r²SCAN+rVV10 relaxation of a slab in our DFT code, 3 runs (64 to 184 atoms): 97 to 754 s each on 16 vCPUs (AMD EPYC).", "r²SCAN+rVV10 single point of a slab in our DFT code (184 atoms): 387 s on 60 vCPUs (Intel Xeon).", "r²SCAN+rVV10 single point of a slab in our DFT code, 2 runs (64 to 120 atoms): 92 to 153 s each on 16 vCPUs (AMD EPYC)."]}